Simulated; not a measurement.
{"material": "I-42d AgGaS₂(110) on R-3m KHoS₂(10-11)", "family": "junctions of semiconductors and insulators", "design": {"substrate": "KHoS2", "film": "AgGaS2", "fit": 1}, "method": "One abrupt interface between two stoichiometric slabs in vacuum, at 0 K, with the film strained to the substrate. Indices are on the axes of each space group's standard setting. Each crystal was relaxed beforehand in r²SCAN+rVV10 in VASP. The learned potential PET-MAD ranked its faces and endings, and with D3 chose the arrangement, and but for magnetic metals and some other magnets set the film's thinning and inner displacements and each slab's far face, which DFT holds as they are. r²SCAN+rVV10 in our DFT code (PAW, 480 eV, dipole correction) relaxed up to 6 Å on each side of the interface, and the same atoms of each slab alone, for up to three pairs of endings. The values are those of the pair with the highest work of separation less the cost of its two cuts, which is the potential's less what the bare slabs gain in DFT. Band edges are those of the unstrained bulk crystals in HSE06, plus any spin–orbit shift from r²SCAN in VASP, lined up by the atoms' potentials in each slab's middle, and followed to the interface along any field there.", "check_against_measurements": {"summary": "The valence offsets were compared with published measurements on 103 pairs, whatever face was measured, and the conduction offsets on 40, many of them derived from measured gaps. They were 0.91 and 0.93 eV off (root mean square). Half of the valence offsets were within 0.38 eV, but 19 missed by over 1 eV, and the worst by 3.9 eV. Sorted afterwards, those with a face that is said to be made neutral by a partly filled plane, or with a warning of a field, did no better than predicting no change, and those with a gap of over 6 eV were about 1.2 eV off. The work and the dipole are unchecked. About a fifth of the library was added after this comparison: most of its magnets, ordered alloys and semimetals, every crystal of over 24 atoms, and those with Pr, Nd or a noble gas.", "properties": {"valence offset": {"bar": "missed, with a mean error in a change of 0.92 eV, against a bar of 0.35 and 1.76 for predicting no change", "least_change_taken_as_resolved": "0.95 eV"}, "conduction offset": {"bar": "missed, with a mean error in a change of 0.70 eV, against a bar of 0.35 and 1.42 for predicting no change", "least_change_taken_as_resolved": "0.95 eV"}}}, "known_limit": "Where our DFT code holds a lanthanide's 4f shell in the core, it uses pslibrary's PAW files with an added f projector. That projector was set by agreement with VASP, so a repeat in VASP isn't wholly independent. Our DFT code often warns that a k-mesh, which is shifted off Γ, lacks the crystal's symmetry. For 107 bulk crystals with that warning, the HSE06 gaps were within 0.1 eV of VASP's. Its effect on the slabs is untested.", "warnings": ["The 4f electrons of Ho are held in the core, as for a trivalent atom, by pslibrary's PAW files with an added f projector that was set by agreement with VASP.", "Nothing tests how far the two crystals would react in time, or whether this interface could be grown. Other faces, endings or oxygen contents can give very different values."], "caution": "Some of these results are doubtful; see the notes after them.", "substrate": {"formula": "KHoS2", "space_group": "R-3m", "lattice_lengths_A": [4.0, 4.0, 21.816], "face": "(10-11)", "cells_in_the_ending": 2, "outer_planes_before_relaxing": "K, S₂ at 0.8 Å, Ho₂ at 1.7 Å, S₂ at 2.6 Å", "on_the_relaxed_bare_face": "each element's outermost atom lies at a depth of 0.0 Å for K, 0.9 Å for S and 2.0 Å for Ho", "hse06_gap_eV": 3.18, "r2scan_rvv10_gap_without_spin_orbit_coupling_eV": 2.65, "spin_orbit_coupling_included": true, "bare_ionisation_energy_eV": 5.03, "bare_electron_affinity_eV": 1.85}, "film": {"formula": "AgGaS2", "space_group": "I-42d", "lattice_lengths_A": [5.735, 5.735, 10.313], "face": "(110)", "cells_in_the_ending": 1, "outer_planes_before_relaxing": "AgGaS, S at 0.3 Å, AgGaS at 2.1 Å, S at 2.3 Å", "on_the_relaxed_bare_face": "each element's outermost atom lies at a depth of 0.0 Å for S, 1.1 Å for Ag and 1.1 Å for Ga", "note": "The lattice lengths are the unstrained crystal's, and the bare levels the strained film's.", "hse06_gap_eV": 2.27, "r2scan_rvv10_gap_without_spin_orbit_coupling_eV": 1.56, "spin_orbit_coupling_included": true, "bare_ionisation_energy_eV": 6.47, "bare_electron_affinity_eV": 4.2}, "fit": "3 cells of AgGaS₂(110) on 4 of KHoS₂(10-11), with [1-10] along [1-210], in 117.8 Å² and 228 atoms; the film is strained by −1.4% and −4.8% in the plane and +3.5% along its normal", "values": {"valence_offset_eV": 0.47, "conduction_offset_eV": -0.44, "work_of_separation_J_per_m2": 0.62, "shortest_distance_across_A": 2.27, "interface_dipole_eV": 1.91, "alignment": "straddling (type I), with the lower conduction edge in AgGaS₂ and the higher valence edge in AgGaS₂"}, "standard_errors": {}, "definitions": {"valence_offset_eV": "The film's valence edge less the substrate's.", "conduction_offset_eV": "The film's conduction edge less the substrate's.", "work_of_separation_J_per_m2": "The energy to part the interface into two relaxed slabs, with the film still strained.", "shortest_distance_across_A": "The shortest distance between an atom of the substrate and one of the film.", "interface_dipole_eV": "How far joining raises the film's levels against the substrate's, from where a common vacuum level puts them."}, "search": ["the learned potential PET-MAD, with D3's dispersion, relaxed 32 placings, and has a work of separation of 0.66 J/m² for this one", "KHoS₂(10-11) is made neutral by a partly filled outer plane, and ends, before relaxing and in 2 cells of its face, in K, S₂ at 0.8 Å, Ho₂ at 1.7 Å, S₂ at 2.6 Å", "AgGaS₂ ends, before relaxing and in one cell of its face, in AgGaS, S at 0.3 Å, AgGaS at 2.1 Å, S at 2.3 Å", "the potential has no spin, and was given Y in place of Ho"], "other_endings": [], "bonding": "shortest distance across 2.27 Å (Ga–S, the film's atom first); contacts within 1.17 times their covalent radii and 0.7 Å of both atoms' shortest: Ga–S 1.7 per nm² at 2.27–2.30 Å, Ag–S 1.7 per nm² at 2.51–2.61 Å, S–Ho 2.5 per nm² at 2.78–3.05 Å, S–K 5.1 per nm² at 2.83–3.47 Å, Ag–K 1.7 per nm² at 3.25–3.56 Å, Ga–K 0.8 per nm² at 3.43 Å", "structure": {"cell_A": [[-7.999, 0.0, 0.0], [4.0, -14.726, 0.0], [0.0, 0.0, 57.6]], "symbols": "K S S Ho Ho S S K K S S Ho Ho S S K K S S Ho Ho S S K K S S Ho Ho S S K K S S Ho Ho S S K K S S Ho Ho S S K K S S Ho Ho S S K K S S Ho Ho S S K K S S Ho Ho S S K K S S Ho Ho S S K K S S Ho Ho S S K K S S Ho Ho S S K S Ag Ga S S Ag Ga S S Ag Ga S S Ag Ga S S Ag Ga S S Ag Ga S S Ag Ga S S Ag Ga S S Ag Ga S S Ag Ga S S Ag Ga S S Ag Ga S S Ag Ga S S Ag Ga S S Ag Ga S S Ag Ga S S Ag Ga S S Ag Ga S S Ag Ga S S Ag Ga S S Ag Ga S S Ag Ga S S Ag Ga S S Ag Ga S S Ag Ga S S Ag Ga S S Ag Ga S S Ag Ga S S Ag Ga S S Ag Ga S S Ag Ga S S Ag Ga S S Ag Ga S", "substrate_atoms": 96, "positions_from_the_learned_potential_A": [[-4.02, -3.04, 7.03], [-2.03, -0.92, 7.92], [-5.97, -0.85, 7.87], [-6.01, -6.93, 8.95], [-1.99, -6.86, 9.0], [-4.02, -5.07, 9.67], [0.02, -5.13, 9.73], [-1.96, -2.81, 10.46], [-6.04, -2.79, 10.43], [0.01, -0.48, 11.44], [-4.01, -0.48, 11.45], [-4.0, -6.11, 12.27], [0.0, -6.12, 12.28], [-2.0, -4.49, 13.2], [-6.0, -4.49, 13.2], [-0.0, -2.17, 14.01], [-4.0, -2.17, 14.01], [-4.0, -7.22, 14.81], [-0.0, -7.22, 14.81], [-2.0, -5.58, 15.72], [-6.0, -5.58, 15.72], [-0.0, -3.94, 16.62], [-4.0, -3.94, 16.62], [-6.0, -1.63, 17.43], [-2.0, -1.63, 17.43], [-2.0, -6.68, 18.23], [-6.0, -6.68, 18.23], [-0.0, -5.04, 19.14], [-4.0, -5.04, 19.14], [-6.0, -3.4, 20.05], [-2.0, -3.4, 20.05], [-4.0, -1.09, 20.85], [-0.0, -1.09, 20.85], [-0.0, -6.13, 21.65], [-4.0, -6.13, 21.65], [-5.95, -4.48, 22.6], [-1.98, -4.5, 22.61], [-3.93, -2.84, 23.6], [0.04, -2.87, 23.54], [-1.89, -0.53, 24.35], [-6.15, -0.49, 24.45], [-5.87, -5.72, 25.02], [-1.9, -5.71, 25.07], [-3.9, -4.18, 26.12], [0.2, -4.15, 25.98], [-1.73, -2.59, 27.08], [-5.88, -2.57, 26.8], [-2.02, -7.43, 27.85], [-2.02, -10.4, 7.03], [-0.03, -8.28, 7.92], [-3.97, -8.21, 7.87], [-4.01, -14.29, 8.95], [0.01, -14.22, 9.0], [-2.02, -12.43, 9.67], [2.02, -12.49, 9.73], [0.04, -10.17, 10.46], [-4.04, -10.15, 10.43], [2.01, -7.84, 11.44], [-2.01, -7.84, 11.45], [-2.0, -13.47, 12.27], [2.0, -13.49, 12.28], [-0.0, -11.85, 13.2], [-4.0, -11.85, 13.2], [2.0, -9.54, 14.01], [-2.0, -9.54, 14.01], [-2.0, -14.58, 14.81], [2.0, -14.58, 14.81], [-0.0, -12.95, 15.72], [-4.0, -12.95, 15.72], [2.0, -11.31, 16.62], [-2.0, -11.31, 16.62], [-4.0, -8.99, 17.43], [-0.0, -8.99, 17.43], [-0.0, -14.04, 18.23], [-4.0, -14.04, 18.23], [2.0, -12.4, 19.14], [-2.0, -12.4, 19.14], [-4.0, -10.76, 20.05], [-0.0, -10.76, 20.05], [-2.0, -8.45, 20.85], [2.0, -8.45, 20.85], [2.0, -13.5, 21.65], [-2.0, -13.5, 21.65], [-4.04, -11.85, 22.6], [-0.04, -11.85, 22.56], [-2.06, -10.2, 23.47], [1.95, -10.18, 23.4], [0.06, -7.88, 24.22], [-3.96, -7.86, 24.12], [-4.15, -12.81, 25.18], [-0.14, -12.83, 25.12], [-2.16, -11.13, 26.01], [1.8, -11.09, 25.96], [-0.24, -9.48, 26.69], [-4.25, -9.29, 26.64], [-3.9, -0.43, 26.93], [-7.17, -0.37, 50.57], [-1.16, -14.2, 49.52], [3.14, -14.33, 49.5], [-2.86, -0.53, 49.85], [-4.95, -2.88, 47.96], [0.96, -11.22, 48.24], [-3.05, -1.63, 47.88], [-1.1, -12.59, 47.63], [-3.16, -0.42, 45.95], [3.02, -13.9, 45.7], [-1.0, -13.87, 45.76], [-6.84, -0.47, 45.68], [-0.87, -12.66, 43.85], [-3.01, -1.55, 43.68], [0.99, -11.39, 43.68], [-5.15, -2.85, 43.52], [-7.15, -0.39, 41.74], [-1.01, -13.82, 41.58], [2.99, -13.84, 41.58], [-2.87, -0.39, 41.42], [-4.87, -2.84, 39.65], [0.99, -11.37, 39.48], [-3.01, -1.57, 39.48], [-1.15, -12.66, 39.32], [-3.15, -0.39, 37.55], [2.99, -13.82, 37.39], [-1.01, -13.84, 37.38], [-6.86, -0.39, 37.22], [-0.87, -12.66, 35.45], [-3.01, -1.55, 35.28], [0.99, -11.39, 35.28], [-5.15, -2.85, 35.12], [-7.24, -0.67, 33.24], [-1.18, -14.12, 33.48], [3.04, -13.96, 33.3], [-2.88, -0.38, 33.15], [-5.0, -2.64, 31.32], [1.29, -11.18, 31.28], [-2.98, -1.6, 31.27], [-0.93, -12.47, 31.56], [-3.05, -0.1, 29.59], [3.17, -13.55, 28.99], [-1.05, -13.89, 29.9], [-2.57, -14.31, 28.41], [-3.17, -5.28, 50.57], [-1.16, -4.38, 49.52], [-4.86, -4.51, 49.5], [1.14, -5.44, 49.85], [-0.95, -7.79, 47.96], [-7.04, -1.4, 48.24], [0.95, -6.54, 47.88], [-1.1, -2.77, 47.63], [0.84, -5.32, 45.95], [-4.98, -4.08, 45.7], [-1.0, -4.05, 45.76], [-2.84, -5.38, 45.68], [-0.87, -2.84, 43.85], [0.99, -6.46, 43.68], [-7.0, -1.57, 43.68], [-1.15, -7.76, 43.52], [-3.15, -5.3, 41.74], [-1.01, -4.01, 41.58], [-5.01, -4.03, 41.58], [1.13, -5.3, 41.42], [-0.87, -7.75, 39.65], [-7.01, -1.55, 39.48], [0.99, -6.48, 39.48], [-1.15, -2.85, 39.32], [0.85, -5.3, 37.55], [-5.01, -4.01, 37.39], [-1.01, -4.03, 37.38], [-2.87, -5.3, 37.22], [-0.87, -2.84, 35.45], [0.99, -6.46, 35.28], [-7.0, -1.57, 35.28], [-1.15, -7.76, 35.12], [-3.16, -5.3, 33.29], [-0.89, -4.12, 33.21], [-5.07, -4.04, 33.14], [1.19, -5.49, 32.75], [-0.96, -7.86, 31.07], [-7.14, -1.28, 30.21], [0.86, -6.53, 30.68], [-1.09, -2.79, 30.92], [0.29, -5.27, 28.8], [-5.64, -3.63, 29.07], [-1.62, -3.88, 28.98], [-3.5, -5.08, 28.83], [0.83, -10.19, 50.57], [-5.16, -9.29, 49.52], [-0.86, -9.42, 49.5], [-2.86, -10.35, 49.85], [3.05, -12.69, 47.96], [-3.04, -6.31, 48.24], [-3.05, -11.45, 47.88], [-5.1, -7.68, 47.63], [-3.16, -10.23, 45.95], [-0.98, -8.99, 45.7], [-5.0, -8.96, 45.76], [1.16, -10.28, 45.68], [-4.87, -7.75, 43.85], [-3.01, -11.37, 43.68], [-3.01, -6.48, 43.68], [2.85, -12.66, 43.52], [0.85, -10.21, 41.74], [-5.01, -8.92, 41.58], [-1.01, -8.94, 41.58], [-2.87, -10.21, 41.42], [3.13, -12.66, 39.65], [-3.01, -6.46, 39.48], [-3.01, -11.39, 39.48], [-5.15, -7.76, 39.32], [-3.15, -10.21, 37.55], [-1.01, -8.92, 37.39], [-5.01, -8.94, 37.38], [1.13, -10.21, 37.22], [-4.87, -7.75, 35.45], [-3.01, -11.37, 35.28], [-3.01, -6.48, 35.28], [2.85, -12.66, 35.12], [0.94, -9.99, 33.45], [-5.01, -8.54, 32.76], [-1.0, -8.87, 33.15], [-2.96, -9.99, 33.16], [3.3, -12.71, 31.48], [-3.24, -6.55, 31.05], [-2.9, -11.39, 31.4], [-5.31, -7.92, 30.29], [-2.78, -10.51, 29.35], [-0.25, -9.72, 29.3], [-4.81, -9.69, 28.8], [1.72, -11.41, 28.72]], "relaxed_positions_A": [[-4.02, -3.04, 7.03], [-2.03, -0.92, 7.92], [-5.97, -0.85, 7.87], [-6.01, -6.93, 8.95], [-1.99, -6.86, 9.0], [-4.02, -5.07, 9.67], [0.02, -5.13, 9.73], [-1.96, -2.81, 10.46], [-6.04, -2.79, 10.43], [0.01, -0.48, 11.44], [-4.01, -0.48, 11.45], [-4.0, -6.11, 12.27], [0.0, -6.12, 12.28], [-2.0, -4.49, 13.2], [-6.0, -4.49, 13.2], [0.0, -2.17, 14.01], [-4.0, -2.17, 14.01], [-4.0, -7.22, 14.81], [0.0, -7.22, 14.81], [-2.0, -5.58, 15.72], [-6.0, -5.58, 15.72], [0.0, -3.94, 16.62], [-4.0, -3.94, 16.62], [-6.0, -1.63, 17.43], [-2.0, -1.63, 17.43], [-2.0, -6.68, 18.23], [-6.0, -6.68, 18.23], [0.0, -5.04, 19.14], [-4.0, -5.04, 19.14], [-6.0, -3.4, 20.05], [-2.0, -3.4, 20.05], [-4.0, -1.09, 20.85], [0.0, -1.09, 20.85], [0.0, -6.13, 21.65], [-4.0, -6.13, 21.65], [-5.95, -4.5, 22.57], [-1.98, -4.51, 22.59], [-3.93, -2.87, 23.59], [0.04, -2.9, 23.52], [-1.89, -0.54, 24.32], [-6.16, -0.49, 24.43], [-5.86, -5.71, 25.01], [-1.89, -5.7, 25.05], [-3.9, -4.19, 26.09], [0.21, -4.13, 25.93], [-1.72, -2.61, 27.06], [-5.87, -2.57, 26.77], [-2.03, -7.46, 27.82], [-2.02, -10.4, 7.03], [-0.03, -8.28, 7.92], [-3.97, -8.21, 7.87], [-4.01, -14.29, 8.95], [0.01, -14.22, 9.0], [-2.02, -12.43, 9.67], [2.02, -12.49, 9.73], [0.04, -10.17, 10.46], [-4.04, -10.15, 10.43], [2.01, -7.84, 11.44], [-2.01, -7.84, 11.45], [-2.0, -13.47, 12.27], [2.0, -13.49, 12.28], [0.0, -11.85, 13.2], [-4.0, -11.85, 13.2], [2.0, -9.54, 14.01], [-2.0, -9.54, 14.01], [-2.0, -14.58, 14.81], [2.0, -14.58, 14.81], [0.0, -12.95, 15.72], [-4.0, -12.95, 15.72], [2.0, -11.31, 16.62], [-2.0, -11.31, 16.62], [-4.0, -8.99, 17.43], [0.0, -8.99, 17.43], [0.0, -14.04, 18.23], [-4.0, -14.04, 18.23], [2.0, -12.4, 19.14], [-2.0, -12.4, 19.14], [-4.0, -10.76, 20.05], [0.0, -10.76, 20.05], [-2.0, -8.45, 20.85], [2.0, -8.45, 20.85], [2.0, -13.5, 21.65], [-2.0, -13.5, 21.65], [-4.04, -11.86, 22.57], [-0.03, -11.86, 22.54], [-2.05, -10.22, 23.44], [1.95, -10.2, 23.37], [0.08, -7.87, 24.22], [-3.96, -7.86, 24.1], [-4.16, -12.8, 25.16], [-0.14, -12.83, 25.09], [-2.15, -11.14, 25.93], [1.8, -11.1, 25.92], [-0.24, -9.52, 26.67], [-4.25, -9.32, 26.6], [-3.88, -0.44, 26.9], [-7.18, -0.38, 50.55], [-1.17, -14.21, 49.5], [3.13, -14.34, 49.48], [-2.87, -0.54, 49.83], [-4.96, -2.89, 47.94], [0.95, -11.23, 48.22], [-3.06, -1.64, 47.86], [-1.11, -12.6, 47.61], [-3.17, -0.42, 45.93], [3.01, -13.9, 45.68], [-1.02, -13.88, 45.74], [-6.85, -0.48, 45.66], [-0.88, -12.67, 43.83], [-3.02, -1.56, 43.66], [0.98, -11.4, 43.66], [-5.16, -2.86, 43.5], [-7.16, -0.4, 41.73], [-1.02, -13.83, 41.57], [2.98, -13.85, 41.56], [-2.88, -0.4, 41.4], [-4.88, -2.85, 39.63], [0.98, -11.38, 39.46], [-3.02, -1.58, 39.46], [-1.16, -12.67, 39.3], [-3.16, -0.4, 37.53], [2.98, -13.83, 37.37], [-1.02, -13.85, 37.36], [-6.88, -0.4, 37.2], [-0.88, -12.67, 35.43], [-3.02, -1.56, 35.26], [0.98, -11.4, 35.26], [-5.16, -2.86, 35.1], [-7.25, -0.68, 33.22], [-1.18, -14.15, 33.45], [3.04, -13.97, 33.28], [-2.88, -0.4, 33.12], [-5.01, -2.63, 31.29], [1.27, -11.16, 31.25], [-2.98, -1.62, 31.24], [-0.95, -12.48, 31.56], [-3.01, -0.1, 29.58], [3.22, -13.55, 29.01], [-1.0, -13.86, 29.87], [-2.52, -14.27, 28.38], [-3.18, -5.29, 50.55], [-1.17, -4.39, 49.5], [-4.87, -4.52, 49.48], [1.13, -5.45, 49.83], [-0.96, -7.8, 47.94], [-7.05, -1.41, 48.22], [0.94, -6.55, 47.86], [-1.11, -2.78, 47.61], [0.83, -5.33, 45.93], [-4.99, -4.09, 45.68], [-1.02, -4.06, 45.74], [-2.85, -5.39, 45.66], [-0.88, -2.85, 43.83], [0.98, -6.47, 43.66], [-7.02, -1.58, 43.66], [-1.16, -7.76, 43.5], [-3.16, -5.31, 41.73], [-1.02, -4.02, 41.57], [-5.02, -4.04, 41.56], [1.12, -5.31, 41.4], [-0.88, -7.76, 39.63], [-7.02, -1.56, 39.46], [0.98, -6.49, 39.46], [-1.16, -2.86, 39.3], [0.84, -5.31, 37.53], [-5.02, -4.02, 37.37], [-1.02, -4.04, 37.36], [-2.88, -5.31, 37.2], [-0.88, -2.85, 35.43], [0.98, -6.47, 35.26], [-7.02, -1.58, 35.26], [-1.16, -7.76, 35.1], [-3.16, -5.31, 33.27], [-0.87, -4.16, 33.22], [-5.07, -4.02, 33.1], [1.21, -5.5, 32.71], [-0.94, -7.87, 31.03], [-7.27, -1.33, 29.97], [0.87, -6.53, 30.64], [-1.09, -2.82, 30.88], [0.28, -5.31, 28.74], [-5.63, -3.63, 29.04], [-1.63, -3.92, 28.94], [-3.52, -5.11, 28.8], [0.82, -10.19, 50.55], [-5.17, -9.3, 49.5], [-0.87, -9.43, 49.48], [-2.87, -10.36, 49.83], [3.04, -12.7, 47.94], [-3.05, -6.32, 48.22], [-3.06, -11.46, 47.86], [-5.11, -7.69, 47.61], [-3.17, -10.24, 45.93], [-0.99, -9.0, 45.68], [-5.01, -8.97, 45.74], [1.15, -10.29, 45.66], [-4.88, -7.76, 43.83], [-3.02, -11.38, 43.66], [-3.02, -6.49, 43.66], [2.84, -12.67, 43.5], [0.84, -10.22, 41.73], [-5.02, -8.93, 41.57], [-1.02, -8.94, 41.56], [-2.88, -10.22, 41.4], [3.12, -12.67, 39.63], [-3.02, -6.47, 39.46], [-3.02, -11.4, 39.46], [-5.16, -7.76, 39.3], [-3.16, -10.22, 37.53], [-1.02, -8.93, 37.37], [-5.02, -8.94, 37.36], [1.12, -10.22, 37.2], [-4.88, -7.76, 35.43], [-3.02, -11.38, 35.26], [-3.02, -6.49, 35.26], [2.84, -12.67, 35.1], [0.92, -10.0, 33.43], [-5.03, -8.52, 32.75], [-1.01, -8.86, 33.13], [-2.98, -9.97, 33.15], [3.27, -12.69, 31.46], [-3.24, -6.59, 31.05], [-2.92, -11.38, 31.4], [-5.31, -7.93, 30.26], [-2.78, -10.48, 29.35], [-0.22, -9.74, 29.27], [-4.81, -9.71, 28.76], [1.74, -11.44, 28.68]], "largest_force_eV_per_A": 0.041}, "notes_on_the_results": {"warnings": ["KHoS₂'s bare levels, and so the dipole, are those of its partly filled plane, and may be far from a real surface's. So may the line-up, where the crystals hardly bond.", "The joined cell has rearranged, moving an atom of S in AgGaS₂ by 1.4 Å, and another search could end elsewhere."]}, "run_times": ["structure search with the learned potential PET-MAD and D3 (228 atoms): 864 s on 16 vCPUs (AMD EPYC).", "r²SCAN+rVV10 potentials and edges of a bulk crystal in our DFT code, 2 runs (4 to 8 atoms): 6 s each on 16 vCPUs (AMD EPYC).", "HSE06 band edges of a bulk crystal in our DFT code (4 atoms): 18 s on 16 vCPUs (AMD EPYC).", "HSE06 band edges of a bulk crystal in our DFT code (8 atoms): 11 s on 16 vCPUs (AMD EPYC).", "r²SCAN+rVV10 relaxation of a slab in our DFT code, 3 runs (96 to 228 atoms): 117 to 1,617 s each on 16 vCPUs (Intel Xeon).", "r²SCAN+rVV10 single point of a slab in our DFT code (228 atoms): 454 s on 60 vCPUs (Intel Xeon).", "r²SCAN+rVV10 single point of a slab in our DFT code, 2 runs (96 to 132 atoms): 103 to 175 s each on 16 vCPUs (AMD EPYC, Intel Xeon)."]}